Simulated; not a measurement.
{"what": "One Ar atom of 35 eV hits a rearranged form of amorphous Al₂O₃ with F, along the normal, as an ion from a plasma would", "aimed_at": "a point 0.1 Å from the highest Al atom", "series": "Other records change one of the energy, the projectile, the angle, the aim and the surface.", "method": "Born–Oppenheimer dynamics on r²SCAN forces from plane-wave PAW DFT in VASP, at a cutoff of 400 eV, with the PAW files Al_GW, O_GW_new, H_GW, F_GW_new and Ar_GW, the Γ point, Gaussian smearing of 0.08 eV and no dipole correction. Our script moved the atoms by velocity Verlet, with a varying time step. The slab was relaxed in r²SCAN, to forces of 0.04 eV/Å, and starts at rest, with no thermal or zero-point motion. The Ar arrives as a neutral atom with 35 eV far from the surface, and stands for an ion that has been neutralised on its way in. The atoms at the slab's back are on weak springs, with friction and a mass of at least 16 daltons, so that they take up the shock as a deep solid would. Atoms over 6.0 Å to the side of the first contact have a weaker friction, which takes up what would have spread sideways, unless the projectile has touched them or they're off their sites. Spin-polarised states are tried as atoms come loose. They're also tried every 70 steps while a bond is broken. If a trial's state is lower, and the atom or group that gains the moment is loose, that gets the difference back as motion, having been pulled back by too high a state. Otherwise the difference is lost. Whatever comes clear of the slab is taken out of the cell, and its energy is corrected for the rest of its way by calculating it and the slab apart. The run ends 60 fs after the last atom had 1 eV or was on its way out, or at a limit of time or steps. It goes on for up to 510 fs after the hardest collision while a halogen, or a projectile heavier than He, is driven in and most of the energy is potential, since it may then rebound. If a bond has changed, an atom other than H is over 2 Å from its place, or the slab has gained or lost an atom, it's then relaxed with its back held, which is a sudden quench.", "surface": "The slab was cut from a glass that the learned potential PET-MAD-S 1.6 quenched from the melt, and that r²SCAN+rVV10 relaxed to zero stress. Its lower part is held, and carries three split water molecules. That potential placed the water, and annealed the slab, and r²SCAN+rVV10 then chose among several forms. The top's F atoms took the places of the hydroxyls from four split water molecules. This is one patch of 1.1 nm² of one glass, whose sites differ from each other and from other patches'. All that, and any count in its name, describes the surface as it was first made. A further search with nothing added, on learned potentials and then in DFT, found a rearranged form, which is the start here. Its energy against the first, in eV a cell, is -1.16 in r²SCAN+rVV10, -1.45 in RPBE and -1.20 in rev-vdW-DF2. Back bonds broken: 5 Al–O and 3 Al–F. New ones: 3 Al–F and 3 Al–O. Some F has gone into the slab, down to 3.6 Å under its top cation. A real surface needn't have this form. For this impact it was repeated sideways, to 2 times the area. The cell is Al₇₂O₁₀₆F₁₆H₁₂, over 222 Å², and 11.4 Å thick. Here only 60 atoms count as its back, and the rest are free.", "known_errors": "This is one trajectory, and no yield or mean. The first collision changes smoothly with the aim and the energy, but what leaves and what damage stays can change wholly with a shift of a few tenths of an Å, as a real surface's vibrations would bring. The surface is undamaged, where one under a plasma is soon disordered. The electrons stay in their ground state, so an ion's neutralisation energy and any heating of the electrons are left out. Along the part of its path that lies no more than 1 Å outside the slab, Lindhard and Scharff's formula puts the projectile's loss to them at 0.8 eV (2% of its energy), which is only a rough guide for so slow an atom, and ignores the slab's gap, which should lessen it. The usual cells' sizes and frictions were tested with the learned potential NEP89 and a ZBL repulsion, on 780 impacts of Ar at 25 to 75 eV on 13 surfaces, against cells of about 800 to 1,500 atoms, which for the amorphous ones were wider but no deeper. The projectile's fate was the same in 97%, and the energy that it kept differed by a mean 0.4% of the impact's. Where either cell lost an atom off its top, both lost as many in about 70%. The counts of broken bonds differed by 28% of their mean. This sort of impact hasn't been checked against measurements.", "depths": "Depths count down from the host's top, which is the highest atom of its own elements in the slab at rest, outside any loose molecule, and are negative above that. Bonds are judged by distance.", "first_atoms_near_the_line_of_flight_in_r²SCAN": [{"atom": "F", "depth_Å": -1.32, "off_the_line_by_Å": 0.84, "bonded_to": "1 Al", "its_shortest_bond_Å": 1.64, "Bader_charge_e": -0.85}, {"atom": "Al", "depth_Å": 0.03, "off_the_line_by_Å": 0.1, "bonded_to": "3 O and 1 F", "its_shortest_bond_Å": 1.64, "Bader_charge_e": 2.48}, {"atom": "O", "depth_Å": 0.0, "off_the_line_by_Å": 1.89, "bonded_to": "3 Al", "its_shortest_bond_Å": 1.79, "Bader_charge_e": -1.66}, {"atom": "O", "depth_Å": 0.72, "off_the_line_by_Å": 1.57, "bonded_to": "3 Al", "its_shortest_bond_Å": 1.74, "Bader_charge_e": -1.63}], "outcome_in_r²SCAN": "The Ar is reflected, and keeps 1.36 eV (3.9% of its energy). Nothing else leaves within 282 fs. Once relaxed, atoms of the slab that have moved by over 1 Å: 2 Al and 2 F (the deepest began 3.1 Å beneath the host's top). The furthest move is 2.26 Å. Bonds between its remaining atoms that are broken: 2 Al–O and 2 Al–F. New ones: 4 Al–O and 2 Al–F (1.66 to 2.18 Å).", "the_trajectory_in_r²SCAN": {"fs": 282, "steps": 134, "the_projectile's_greatest_depth_Å": -1.07, "its_closest_approaches_Å": {"Al": 1.67, "F": 1.56, "O": 1.97}, "what_came_clear": [{"what": "Ar", "through": "the top", "clear_after_fs": 163, "kinetic_energy_far_away_eV": 1.36, "degrees_from_the_normal": 43, "turned_by_degrees": 137, "cost_of_the_rest_of_its_way_when_taken_out_eV": 0.02}], "greatest_kinetic_energy_of_one_of_the_slab's_atoms_eV": {"Al": {"in_the_trajectory": 6.05, "from_a_head-on_collision_of_two_free_atoms": 33.69}, "O": {"in_the_trajectory": 2.73, "from_a_head-on_collision_of_two_free_atoms": 28.59}, "F": {"in_the_trajectory": 16.31, "from_a_head-on_collision_of_two_free_atoms": 30.58}}, "where_the_energy_is_at_the_end_eV": {"the_motion_of_all_that_left": 1.36, "the_motion_of_all_that_stayed": 10.21, "potential_energy": 12.86, "taken_up_by_friction": 10.76, "lost_by_the_total's_error": -0.18}, "some_steps": {"columns": ["fs", "the projectile's depth, Å", "its kinetic energy, eV", "its nearest atom, Å", "the slab's kinetic energy, eV", "the potential energy, eV"], "rows": [[1.0, -4.44, 35.02, "F 3.23", 0.0, -0.02], [6.0, -3.79, 34.87, "F 2.61", 0.0, 0.12], [11.0, -3.15, 33.32, "F 2.02", 0.05, 1.61], [16.1, -2.53, 25.67, "F 1.60", 1.78, 7.54], [18.2, -2.31, 21.3, "F 1.56", 4.83, 8.89], [22.9, -1.89, 16.0, "F 1.83", 13.97, 4.95], [31.2, -1.34, 7.72, "Al 1.67", 18.71, 8.53], [46.4, -1.07, 2.36, "O 2.30", 21.5, 11.1], [66.8, -1.16, 1.74, "F 2.33", 16.88, 16.3], [93.5, -1.51, 1.21, "F 2.54", 14.97, 18.31], [118.8, -1.98, 1.41, "F 3.21", 15.58, 16.26], [142.5, -2.43, 1.4, "F 3.58", 14.35, 16.36], [182.6, null, null, null, 12.12, 16.77], [266.6, null, null, null, 11.27, 12.79]]}}, "the_hardest_collision": {"about": "The step with the greatest force on the projectile, before anything had left. Its potential energy counts from the slab at rest and the projectile far away, and is a single point in each method on r²SCAN's structures.", "fs": 18.2, "depth_Å": -2.31, "nearest_atom": "F", "distance_Å": 1.56, "r²SCAN_force_eV_per_Å": 27.9, "the_projectile's_kinetic_energy_eV": 21.3, "potential_energy_eV": {"r²SCAN": 8.89, "r²SCAN+rVV10": 8.79, "PBEsol": 8.4, "RPBE": 9.19}, "the_methods'_spread": "0.79 eV, which is 2% of the impact's energy"}, "afterwards": {"about": "The slab was relaxed in r²SCAN to forces of 0.05 eV/Å, which can leave a few tenths of an eV of strain. The lasting energy is that of this slab, and of each atom or group that was taken out, relaxed and at rest, over the untouched slab's and the free projectile's. The other methods' are single points on r²SCAN's structures.", "lasting_energy_eV (negative is downhill)": {"r²SCAN": 1.39, "r²SCAN+rVV10": 1.36, "PBEsol": 1.08, "RPBE": 0.97}, "methods_on_its_sign": "they agree", "starting_places_with_no_like_atom_within_1_Å": "2 Al and 2 F", "the_furthest_moves_of_over_1_Å": ["F from 0.84 -0.04 1.32 to 2.37 -1.12 0.07", "Al from -0.09 -0.03 -0.03 to -0.71 -0.24 -1.27", "Al from 1.06 -4.13 -3.15 to 0.47 -3.11 -3.03", "F from -0.76 0.61 -2.94 to -1.54 -0.04 -2.83"]}, "starting_structure": {"about": "36 atoms at and beneath the first contact, relaxed in r²SCAN. All places are in Cartesian Å, with x and y from the aim, and z from the host's top. The line of flight crosses x = y = 0 at z = -0.03.", "cell": [[10.29, 10.699, 0.0], [-10.437, 10.699, 0.0], [0.0, 0.0, 25.4]], "r²SCAN_gap_on_these_k-points_eV": 4.71, "atoms": ["F 0.84 -0.04 1.32", "F -3.97 0.48 1.28", "F -0.63 -3.35 0.71", "O -1.75 -0.73 0.00", "Al -0.09 -0.03 -0.03", "Al -3.21 0.27 -0.18", "F -0.14 4.09 -0.18", "Al -1.12 -2.36 -0.52", "O -0.24 1.56 -0.72", "O -2.91 1.94 -0.84", "Al -1.38 2.95 -0.97", "O 0.38 -1.46 -1.09", "O -4.14 -0.83 -1.27", "O -2.56 4.35 -1.28", "O -2.47 -3.30 -1.28", "O 4.67 1.48 -1.32", "O 1.94 2.93 -1.50", "Al -4.09 -2.59 -1.58", "Al -3.96 3.23 -1.60", "Al 0.94 4.45 -1.61", "Al 3.66 2.79 -1.72", "F 1.83 0.42 -1.94", "O -0.16 -4.71 -2.01", "Al 4.90 -0.02 -2.14", "Al 1.81 -1.39 -2.23", "Al 0.72 1.77 -2.27", "O 2.26 -3.10 -2.45", "O -0.38 3.31 -2.53", "O 3.66 -1.18 -2.54", "F -0.76 0.61 -2.94", "Al 1.06 -4.13 -3.15", "O -1.79 -2.10 -3.55", "O 0.89 -1.23 -3.78", "Al -0.81 -0.79 -3.98", "O 1.10 2.01 -4.11", "Al -0.14 3.32 -4.34"]}, "run_times": ["r²SCAN relaxation in VASP (206 atoms): 4,001 s on 32 vCPUs (AMD EPYC).", "single points of a free atom or molecule in VASP, in several spin states (r²SCAN) (1 atoms): 32 s on 16 vCPUs (AMD EPYC).", "a leg of a r²SCAN trajectory in VASP, 3 runs (207 atoms): 7,292 to 7,477 s each on 32 vCPUs (AMD EPYC).", "r²SCAN relaxation in VASP, after an impact (206 atoms): 4,543 s on 32 vCPUs (Intel Xeon).", "single points in VASP (r²SCAN, r²SCAN+rVV10, PBEsol, RPBE), 3 runs (206 to 207 atoms): 613 to 876 s each on 32 vCPUs (AMD EPYC).", "single points of a free atom or molecule in VASP, in several spin states (r²SCAN, r²SCAN+rVV10, PBEsol, RPBE) (1 atoms): 54 s on 16 vCPUs (AMD EPYC).", "r²SCAN single point in VASP, with Bader's charges by critic2 (206 atoms): 301 s on 32 vCPUs (AMD EPYC)."]}